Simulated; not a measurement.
{"formula": "Na8SnP4", "space_group": "Fd-3m", "property": "phonon spectrum", "method": {"name": "harmonic phonons by finite displacements in r²SCAN", "program": "The DFT code for the forces and phonopy 4.13 for the interpolation, with our own scripts for the force constants and sums", "known_error": "In our tests of r²SCAN on insulators without moments, the highest optical frequency at Γ, without any longitudinal shift, was typically 1.3% from the measured one (91 crystals) and the entropy at 298 K 1.2% (62), with nine in ten within about 6 and 4%, but one soft polar mode was 30% too low."}, "notes": ["The force constants are from frozen waves at 3 distinct wavevectors, on a superlattice that is at least 19 Å across.", "The LO–TO splitting is from Born charges and ε∞ found by perturbation theory with r²SCAN.", "The optical frequencies at Γ are without the shift of the longitudinal modes.", "The sums over the modes are given whether or not the crystal survives to each temperature, and leave out anharmonicity and thermal expansion.", "An instability between the calculated wavevectors could be missed, as could a weak one to a uniform strain.", "The Debye temperature is that of a Debye spectrum with the same mean frequency, and can lie far from the usual one, which rests on the sound waves.", "The dispersion's lines are in the reciprocal axes of the conventional cell, and run from Γ up to the wave that doubles the primitive cell. A point with * is interpolated, which is least sure for the lowest branches, and can make a real mode imaginary. At ζ = 0 the longitudinal modes have their shift for that direction.", "The values leave out spin–orbit coupling."], "values": {"has_imaginary_modes": false, "highest_frequency_cm-1": 314, "optical_frequencies_at_gamma_cm-1": [69, 69, 69, 78, 78, 91, 91, 91, 94, 94, 94, 95, 95, 95, 101, 101, 102, 102, 102, 117, 117, 117, 133, 133, 133, 145, 145, 145, 147, 147, 147, 148, 152, 152, 152, 154, 160, 160, 160, 160, 160, 182, 182, 186, 186, 186, 196, 196, 196, 206, 206, 206, 208, 208, 211, 211, 211, 217, 217, 217, 217, 217, 217, 233, 233, 233, 243, 281, 281, 281, 294, 294, 294, 296, 299], "highest_longitudinal_frequency_at_gamma_cm-1": 314, "frequencies_at_zone_boundary_cm-1": {"L": [39, 39, 68, 68, 70, 70, 78, 84, 85, 85, 87, 87, 90, 93, 94, 98, 98, 110, 112, 112, 118, 118, 121, 121, 121, 128, 128, 129, 129, 138, 138, 141, 144, 144, 147, 150, 156, 159, 159, 162, 162, 163, 165, 165, 168, 173, 173, 178, 178, 195, 195, 196, 196, 198, 202, 204, 204, 209, 209, 215, 223, 223, 223, 227, 227, 230, 236, 236, 238, 242, 283, 283, 290, 290, 298, 300, 303, 313], "X": [49, 49, 64, 64, 79, 79, 80, 80, 82, 82, 87, 87, 89, 89, 93, 93, 112, 112, 116, 116, 121, 121, 122, 122, 124, 124, 126, 126, 135, 135, 136, 136, 143, 143, 146, 146, 153, 153, 156, 156, 161, 161, 168, 168, 169, 169, 186, 186, 187, 187, 187, 187, 198, 198, 204, 204, 204, 204, 212, 212, 215, 215, 223, 223, 238, 238, 238, 238, 242, 242, 286, 286, 287, 287, 303, 303, 307, 307]}, "dispersion_cm-1": {"(ζ, 0, 0)": {"ζ = 0": [0, 0, 0, 69, 69, 71, 78, 78, 91, 91, 91, 94, 94, 94, 95, 95, 95, 101, 101, 102, 102, 103, 117, 117, 117, 133, 133, 133, 145, 145, 146, 147, 147, 147, 148, 152, 152, 152, 154, 160, 160, 160, 160, 160, 182, 182, 186, 186, 196, 196, 196, 196, 206, 206, 206, 208, 208, 211, 211, 217, 217, 217, 217, 217, 217, 219, 233, 233, 243, 255, 281, 281, 281, 294, 294, 296, 299, 314], "ζ = 1/2*": [32, 32, 51, 69, 75, 76, 76, 76, 80, 85, 85, 89, 89, 95, 95, 96, 103, 103, 108, 108, 114, 115, 123, 123, 126, 126, 127, 132, 135, 138, 138, 140, 143, 149, 149, 152, 152, 156, 161, 161, 161, 163, 163, 168, 169, 169, 176, 186, 191, 196, 196, 196, 196, 201, 201, 206, 207, 207, 209, 216, 216, 216, 219, 224, 230, 230, 236, 236, 240, 249, 282, 282, 292, 292, 292, 300, 302, 312], "ζ = 1": [49, 49, 64, 64, 79, 79, 80, 80, 82, 82, 87, 87, 89, 89, 93, 93, 112, 112, 116, 116, 121, 121, 122, 122, 124, 124, 126, 126, 135, 135, 136, 136, 143, 143, 146, 146, 153, 153, 156, 156, 161, 161, 168, 168, 169, 169, 186, 186, 187, 187, 187, 187, 198, 198, 204, 204, 204, 204, 212, 212, 215, 215, 223, 223, 238, 238, 238, 238, 242, 242, 286, 286, 287, 287, 303, 303, 307, 307]}, "(ζ, ζ, 0)": {"ζ = 0": [0, 0, 0, 69, 69, 71, 78, 78, 91, 91, 91, 94, 94, 94, 95, 95, 95, 101, 101, 102, 102, 103, 117, 117, 117, 133, 133, 133, 145, 145, 146, 147, 147, 147, 148, 152, 152, 152, 154, 160, 160, 160, 160, 160, 182, 182, 186, 186, 196, 196, 196, 196, 206, 206, 206, 208, 208, 211, 211, 217, 217, 217, 217, 217, 217, 219, 233, 233, 243, 255, 281, 281, 281, 294, 294, 296, 299, 314], "ζ = 1/2*": [36, 48, 63, 68, 68, 76, 78, 80, 82, 85, 85, 86, 89, 95, 95, 97, 105, 106, 109, 111, 116, 119, 120, 123, 124, 126, 128, 132, 136, 137, 138, 139, 139, 143, 150, 150, 155, 156, 160, 162, 162, 164, 164, 164, 167, 170, 177, 181, 185, 190, 190, 198, 199, 202, 203, 203, 203, 209, 211, 214, 214, 218, 226, 229, 231, 233, 235, 236, 240, 241, 284, 285, 287, 289, 299, 302, 303, 312], "ζ = 1": [49, 49, 64, 64, 79, 79, 80, 80, 82, 82, 87, 87, 89, 89, 93, 93, 112, 112, 116, 116, 121, 121, 122, 122, 124, 124, 126, 126, 135, 135, 136, 136, 143, 143, 146, 146, 153, 153, 156, 156, 161, 161, 168, 168, 169, 169, 186, 186, 187, 187, 187, 187, 198, 198, 204, 204, 204, 204, 212, 212, 215, 215, 223, 223, 238, 238, 238, 238, 242, 242, 286, 286, 287, 287, 303, 303, 307, 307]}, "(ζ, ζ, ζ)": {"ζ = 0": [0, 0, 0, 69, 69, 71, 78, 78, 91, 91, 91, 94, 94, 94, 95, 95, 95, 101, 101, 102, 102, 103, 117, 117, 117, 133, 133, 133, 145, 145, 146, 147, 147, 147, 148, 152, 152, 152, 154, 160, 160, 160, 160, 160, 182, 182, 186, 186, 196, 196, 196, 196, 206, 206, 206, 208, 208, 211, 211, 217, 217, 217, 217, 217, 217, 219, 233, 233, 243, 255, 281, 281, 281, 294, 294, 296, 299, 314], "ζ = 1/4*": [25, 25, 48, 70, 70, 75, 75, 79, 84, 84, 90, 90, 90, 93, 94, 97, 97, 105, 105, 107, 112, 112, 119, 124, 124, 130, 130, 130, 137, 137, 138, 146, 146, 146, 147, 155, 156, 157, 157, 158, 159, 159, 166, 166, 175, 175, 180, 181, 181, 197, 199, 199, 201, 201, 202, 202, 207, 212, 212, 216, 216, 219, 219, 225, 225, 228, 234, 234, 240, 247, 282, 282, 290, 292, 292, 299, 302, 314], "ζ = 1/2": [39, 39, 68, 68, 70, 70, 78, 84, 85, 85, 87, 87, 90, 93, 94, 98, 98, 110, 112, 112, 118, 118, 121, 121, 121, 128, 128, 129, 129, 138, 138, 141, 144, 144, 147, 150, 156, 159, 159, 162, 162, 163, 165, 165, 168, 173, 173, 178, 178, 195, 195, 196, 196, 198, 202, 204, 204, 209, 209, 215, 223, 223, 223, 227, 227, 230, 236, 236, 238, 242, 283, 283, 290, 290, 298, 300, 303, 313]}}, "density_of_states": {"bin_width_cm-1": 20, "percent_of_modes": [0, 1, 2, 7, 11, 8, 12, 10, 10, 8, 11, 9, 2, 0, 6, 4]}, "mean_frequency_cm-1": 165, "mean_frequency_by_element_cm-1": {"Na": 149, "Sn": 136, "P": 202}, "debye_temperature_of_the_mean_frequency_K": 316, "widest_gap_cm-1": 26, "branch_groups": [{"branches": 70, "range_cm-1": [0, 255], "kinetic_energy_percent": {"Na": 68, "P": 26}}, {"branches": 8, "range_cm-1": [281, 314], "kinetic_energy_percent": {"P": 76, "Sn": 16}}], "zero_point_energy_meV_per_atom": 30.6, "vibrational_free_energy_meV_per_atom": {"50 K": 30, "100 K": 26, "200 K": 7, "298 K": -23, "600 K": -158, "1000 K": -397}, "vibrational_entropy_J_per_K_mol_atoms": {"50 K": 3.3, "100 K": 11.3, "200 K": 24.7, "298 K": 33.8, "600 K": 50.7, "1000 K": 63.4}, "isochoric_heat_capacity_J_per_K_mol_atoms": {"50 K": 7.2, "100 K": 16.0, "200 K": 21.9, "298 K": 23.5, "600 K": 24.6, "1000 K": 24.8}, "isochoric_specific_heat_at_298_K_J_per_g_K": 0.716, "mean_on_site_force_constant_N_per_m": {"Na": 34, "Sn": 185, "P": 83}, "rms_displacement_along_one_axis_at_298_K_Å": {"Na": 0.158, "Sn": 0.105, "P": 0.115}, "rms_displacement_along_one_axis_at_0_K_Å": {"Na": 0.076, "Sn": 0.04, "P": 0.057}}, "structure": {"origin_choice": 2, "cell": {"a": 13.6}, "sites": [["Na", "16c", 0, 0, 0], ["Na", "48f", 0.4005, 0.125, 0.125], ["Sn", "8a", 0.125, 0.125, 0.125], ["P", "32e", 0.2334, 0.2334, 0.2334]], "relaxed_in": "r²SCAN", "starting_structure": "a guess, made by putting other elements into another crystal's structure, and relaxing or resizing it with learned potentials"}, "ground_state": {"method": "r²SCAN", "program": "dft", "energy_above_hull_meV_per_atom": 0, "magnetic_order": "none"}, "notes_on_the_results": {"notes": ["The zone's boundary is listed only where a wave doubles the cell. The softest mode there has 40% of its kinetic energy on Sn, 33% on Na and 28% on P, and moves the atoms mostly across the wavevector.", "The remaining notes are on the crystal's structure and ground state.", "At its size, the gap in r²SCAN is typically 20 to 40% too narrow, by our tests, and can be under half the real one."]}, "run_times": {"this_property": ["r²SCAN single point (26 atoms, 128 k-points): 23 s on 4 vCPUs (AMD EPYC).", "r²SCAN single point, 22 runs: from 29 s to 89 s (both of those: 26 atoms, 128 k-points) on 16 vCPUs, summing to 24 min.", "r²SCAN DFPT permittivity and Born charges with their ground state (26 atoms, 4×4×4 k-mesh, further k-points of its own for the field's response): 45 s on 16 vCPUs (AMD EPYC).", "phonopy, phonon spectrum and thermal properties from given force constants (26 atoms): 5 s on 4 vCPUs (Intel Xeon).", "phonopy, phonon density of states from given force constants (26 atoms): 2 s on 4 vCPUs (Intel Xeon).", "phonopy, phonon dispersion from given force constants (26 atoms): 2 s on 4 vCPUs (Intel Xeon).", "Together these used 6.7 vCPU-hours."]}}